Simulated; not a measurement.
{"subject": "a clean grain boundary", "material": "Si (diamond)", "boundary": "Σ11 (77-1)/(-5-57)[1-10] asymmetric tilt boundary", "method": "Plane-wave PAW DFT in our DFT code, at 0 K, without vibrations or spin–orbit coupling. The cell is a periodic bicrystal of 232 atoms, with two equivalent boundaries about 16 Å apart. r²SCAN relaxed its atoms (to 0.01 eV/Å, from a shaken start in place of the program's test for saddles) and its third vector, with the other two held at r²SCAN's bulk lattice. The boundary's energy is the bicrystal's excess over the perfect crystal, on the same k-points in the plane. The work of separation is the energy to part one boundary into two faces in the same repeat, so it has no plastic work and no larger reconstruction. The faces are as the cut leaves them, and may keep part of the boundary. r²SCAN relaxed the faces on a coarser mesh, and their energy is on the bicrystal's. The values in HSE06 and PBEsol are single points on r²SCAN's structures, scaled evenly to each method's own bulk volume. The bicrystal's mesh has 3 k-points, a Gaussian smearing of 0.01 eV is extrapolated to none, and the smooth cutoff's middle is 450 eV in r²SCAN, 300 eV in HSE06 and 450 eV in PBEsol. The search for lower electronic states was on for these energies.", "search": "Potentials only proposed the structures. 3,476 trials, many with annealing, varied the grains' slide and the boundary's number of atoms, in repeats of up to 2 coincidence cells. Most ran on Tersoff's and Kumagai's potentials for silicon, scaled to this lattice, and the learned potential PET-MAD ranked the best. The first two searches, which were independent, did not end on the same energy. r²SCAN relaxed 4 candidates, and this is the lowest that ended soundly, or the simplest within 0.003 J/m² plus 0.7% of it. The cut is the weakest that the potential found among 146 flat and wavy ones, with the two weakest compared in r²SCAN.", "lab_check": "Our energies of semiconductors' boundaries have no lab check, as we found no usable measurement in Si or Ge.", "our_tests": "These are of samples from all our crystals. Of 62 boundaries searched again, about three times as long and from other seeds, 4 fell by 3 to 5% in energy and no other by over 1%. In 30, grains 1.7 times as thick changed the energy by 1.3% on average (at most 6.5%), and the excess volume by 0.03 Å (10% of its mean). Relaxing 13 again, with no symmetry and the program's own tolerances and test for saddles, left 12 within 0.5%, while one grain of the other transformed. On six, VASP's r²SCAN was within 3% of our DFT code's in the work of separation, and in the energy within 4%, or 0.003 J/m² for a twin of 0.02.", "doubts": ["Its work of separation is an upper bound, as a larger repeat or a further search may find a weaker cut.", "Some of these results are doubtful; see the notes after them."], "geometry": {"disorientation_deg": 50.5, "lower_grain's_directions": {"x": "[1-10]", "y": "[-1 -1 -14]"}, "r²SCAN_lattice_constants_A": [5.444, 5.444, 5.444], "in_series": ["the misorientation of the (113) twin, on other planes through [1-10], at 70.5° (the plane's inclination to (113))"]}, "boundary_energy_J_m2": {"r²SCAN": 0.596, "HSE06": 0.584, "PBEsol": 0.498}, "work_of_separation_J_m2": {"r²SCAN": 2.53, "HSE06": 2.56, "PBEsol": 2.42}, "agreement": "The methods agree on the sign of the boundary's energy, and span 16% of r²SCAN's value. The methods agree on the sign of the work of separation, and span 6% of r²SCAN's value.", "r²SCAN_plain_faces": {"about": "r²SCAN relaxed the perfect crystal's slab, 14 Å thick or more and in its smallest repeat, at the flat cut on this plane that the potential found weakest. Where the grains' planes differ, it's the mean of their two slabs. The work to those faces is the work of that cleaving less the boundary's energy.", "work_of_cleaving_the_perfect_crystal_J_m2": 3.26, "work_of_separation_to_those_faces_J_m2": 2.67}, "r²SCAN_form": {"about": "A bond joins atoms within 2.95 Å. An atom is disturbed if its nearest shells, of twelve or more atoms, lie, as a root mean square, over a tenth of the shortest bond from their places in either grain. A hole's radius is the distance from its middle to the nearest nucleus. Counts are for one boundary.", "excess_volume_A3_per_A2": 0.08, "repeat_in_coincidence_cells": 2, "repeat's_area_A2": 147.5, "the_boundary's_plane_is": "no mirror or glide plane", "disturbed_atoms_per_nm2": 46.8, "net_bonds_missing_per_nm2": 0.0, "bonds_cut_in_separation_per_nm2": 9.5, "shortest_distances_A": {"bicrystal": {"Si–Si": 2.27}, "bulk": {"Si–Si": 2.36}}, "roomiest_hole's_radius_A": {"bicrystal": 2.69, "bulk": 2.36}}, "r²SCAN_sites": {"about": "The 12 most disturbed of the boundary's unlike sites, and then the bulk's.", "columns": ["element", "height_over_the_boundary_A", "in_each_repeat", "bonds", "shortest_bond_A", "mean_bond_A", "voronoi_volume_A3"], "rows": [["Si", 0.26, 1, 4, 2.32, 2.34, 20.6], ["Si", -1.32, 1, 4, 2.32, 2.39, 20.3], ["Si", -0.77, 1, 4, 2.32, 2.34, 20.1], ["Si", -0.84, 1, 4, 2.31, 2.33, 20.1], ["Si", -0.59, 1, 4, 2.31, 2.37, 20.1], ["Si", 0.84, 1, 4, 2.35, 2.38, 21.4], ["Si", 1.06, 1, 4, 2.32, 2.35, 20.0], ["Si", -1.03, 1, 4, 2.27, 2.33, 19.5], ["Si", -1.02, 1, 4, 2.28, 2.34, 19.6], ["Si", 1.67, 1, 4, 2.33, 2.36, 20.5], ["Si", 1.5, 1, 4, 2.34, 2.36, 20.0], ["Si", 1.52, 1, 4, 2.33, 2.35, 20.1], ["Si", "bulk", null, 4, 2.36, 2.36, 20.2]]}, "band_edges_eV": {"about": "The bicrystal's levels are of its sampled k-points alone, which can miss their extremes by tenths of an eV, and a level within about 0.05 eV of an edge can't be told from it. The grains' edges are the perfect crystal's, aligned by the potentials at the atoms in their middles, and where the grains differ, the edge nearer to midgap is taken, and their offset alone narrows the cell's gap. A level beyond its edge, or a gap wider than the crystal's, comes from that sampling or the thin grains, and means only that no level was found in the gap there.", "r²SCAN": {"gap": 0.85, "the_perfect_crystal's_gap": 0.8, "highest_filled_level_over_the_valence_edge": -0.11, "lowest_empty_level_over_the_conduction_edge": -0.04}, "HSE06": {"gap": 1.22, "the_perfect_crystal's_gap": 1.14, "highest_filled_level_over_the_valence_edge": -0.11, "lowest_empty_level_over_the_conduction_edge": -0.01}, "PBEsol": {"gap": 0.56, "the_perfect_crystal's_gap": 0.49, "highest_filled_level_over_the_valence_edge": -0.11, "lowest_empty_level_over_the_conduction_edge": -0.02}}, "r²SCAN_other_forms": [{"repeat_in_coincidence_cells": 1, "boundary_energy_J_m2": 0.63, "excess_volume_A3_per_A2": 0.12}, {"repeat_in_coincidence_cells": 1, "boundary_energy_J_m2": 0.64, "excess_volume_A3_per_A2": 0.02}], "r²SCAN_structure": {"about": "The relaxed bicrystal, in Cartesian Å. One boundary lies at z = 15.95, and the other at about 1.", "cell": [[7.699, 0.0, 0.0], [-1.925, 19.152, 0.0], [0.039, -8.97, 31.906]], "atoms": ["Si 7.43 1.68 0.15", "Si 2.29 18.70 0.73", "Si 1.91 12.29 0.78", "Si 5.74 12.34 0.78", "Si 3.79 13.72 1.07", "Si 0.00 13.68 1.09", "Si 3.82 7.77 1.20", "Si -0.03 7.75 1.20", "Si 1.91 4.49 1.33", "Si 5.73 4.50 1.35", "Si 6.38 0.05 1.59", "Si -1.55 17.62 1.62", "Si 3.82 3.23 1.76", "Si -0.02 3.33 1.83", "Si 1.90 6.66 2.01", "Si 5.73 6.67 2.02", "Si 0.65 18.24 2.31", "Si 5.75 10.91 2.69", "Si 1.91 10.89 2.70", "Si -0.02 9.56 2.70", "Si 3.84 9.56 2.70", "Si 3.66 14.94 3.14", "Si -0.09 14.71 3.24", "Si 5.71 16.09 3.34", "Si 1.64 16.29 3.41", "Si 5.91 0.95 3.73", "Si 3.96 2.25 3.86", "Si 2.10 0.83 3.87", "Si 0.15 2.23 3.88", "Si 1.92 6.84 4.36", "Si 5.77 6.83 4.36", "Si -0.01 8.16 4.60", "Si 3.84 8.16 4.61", "Si 5.69 12.05 4.80", "Si 1.90 12.00 4.81", "Si 3.76 13.43 4.99", "Si -0.04 13.28 5.07", "Si 5.79 17.26 5.42", "Si 5.79 -0.56 5.51", "Si 1.90 17.27 5.54", "Si 1.92 -0.54 5.72", "Si 3.89 3.65 5.76", "Si 0.08 3.62 5.79", "Si 5.83 5.00 5.87", "Si 1.97 5.02 5.89", "Si -0.03 9.26 6.63", "Si 3.83 9.23 6.65", "Si 5.73 10.58 6.66", "Si 1.91 10.56 6.68", "Si 3.84 14.46 7.14", "Si -0.01 14.45 7.14", "Si 5.77 15.80 7.26", "Si 1.91 15.79 7.33", "Si 5.78 0.75 7.48", "Si 3.86 2.13 7.60", "Si 1.92 0.77 7.65", "Si 0.00 2.14 7.66", "Si 5.81 6.16 7.96", "Si 1.94 6.17 7.98", "Si 0.01 7.51 8.20", "Si 3.87 7.48 8.21", "Si 1.90 11.67 8.74", "Si 5.76 11.64 8.75", "Si 3.83 12.98 8.97", "Si -0.03 13.00 8.99", "Si 0.00 -2.14 9.29", "Si 5.78 -0.77 9.30", "Si 3.84 -2.13 9.35", "Si 1.92 -0.75 9.46", "Si 3.86 3.36 9.61", "Si 0.01 3.35 9.69", "Si 5.79 4.70 9.81", "Si 1.94 4.69 9.81", "Si 3.87 8.59 10.27", "Si 0.05 8.57 10.28", "Si 1.95 9.93 10.30", "Si 5.80 9.89 10.32", "Si 3.81 14.13 11.05", "Si -0.05 14.15 11.07", "Si 5.70 15.53 11.16", "Si 1.88 15.51 11.19", "Si 5.78 0.54 11.23", "Si 3.87 1.88 11.41", "Si 1.91 0.56 11.43", "Si -0.01 1.89 11.52", "Si 5.82 5.87 11.88", "Si 2.01 5.73 11.96", "Si 3.88 7.15 12.14", "Si 0.08 7.10 12.15", "Si 1.93 11.00 12.33", "Si 5.78 10.99 12.34", "Si 0.00 12.32 12.59", "Si 3.86 12.31 12.59", "Si 7.55 -2.23 13.07", "Si 5.60 -0.83 13.08", "Si 3.74 -2.25 13.09", "Si 1.79 -0.95 13.21", "Si 4.13 2.86 13.53", "Si 0.06 3.07 13.61", "Si 5.87 4.44 13.70", "Si 2.11 4.21 13.81", "Si 1.94 9.59 14.24", "Si 5.80 9.59 14.25", "Si 3.86 8.27 14.25", "Si 0.02 8.24 14.25", "Si 5.12 0.91 14.64", "Si 0.04 12.48 14.93", "Si 3.87 12.49 14.93", "Si 0.02 -3.33 15.11", "Si 3.88 -3.23 15.19", "Si -0.37 1.53 15.33", "Si 1.32 -0.05 15.36", "Si 0.04 14.65 15.60", "Si 3.86 14.66 15.61", "Si 5.81 11.40 15.74", "Si 1.96 11.38 15.74", "Si 5.77 5.47 15.86", "Si 1.98 5.43 15.87", "Si 0.03 6.81 16.16", "Si 3.87 6.86 16.17", "Si 3.48 0.45 16.22", "Si 0.27 -1.68 16.79", "Si 3.93 -1.68 17.01", "Si 5.66 3.73 17.46", "Si -0.09 2.43 17.47", "Si 1.89 3.72 17.48", "Si 3.76 2.29 17.63", "Si 5.86 -4.45 17.91", "Si 1.98 -4.60 17.91", "Si 5.97 -2.08 18.09", "Si 1.98 11.32 18.10", "Si 5.80 11.31 18.10", "Si 2.03 -2.32 18.21", "Si 0.03 7.89 18.42", "Si 3.87 7.89 18.43", "Si 2.01 13.61 18.72", "Si 5.81 13.58 18.74", "Si 0.04 10.27 18.96", "Si 3.88 10.24 18.96", "Si 5.79 7.08 19.54", "Si 1.94 7.08 19.55", "Si 5.73 4.76 19.55", "Si 1.90 4.75 19.57", "Si -0.02 1.60 19.75", "Si 3.83 1.64 19.90", "Si 5.83 -1.69 20.39", "Si 1.95 -1.73 20.45", "Si -0.03 3.83 20.50", "Si 3.82 3.87 20.58", "Si 1.90 0.60 20.74", "Si 5.78 0.62 20.77", "Si 3.88 -5.08 21.01", "Si 0.02 -5.08 21.02", "Si 3.90 -2.72 21.33", "Si 0.03 10.74 21.35", "Si 3.88 10.73 21.36", "Si 0.02 -2.72 21.37", "Si 5.80 7.51 21.87", "Si 1.95 7.52 21.88", "Si 1.95 -6.08 21.90", "Si 5.80 -6.08 21.92", "Si 5.81 9.81 22.37", "Si 1.95 9.81 22.39", "Si 0.00 4.22 22.77", "Si 3.85 4.25 22.84", "Si 0.02 6.57 22.85", "Si 3.88 6.59 22.88", "Si 1.92 0.93 23.11", "Si 5.79 0.95 23.13", "Si 3.89 -2.34 23.65", "Si 1.92 3.21 23.67", "Si 0.01 -2.34 23.68", "Si 5.78 3.23 23.70", "Si 3.86 -0.02 24.10", "Si 0.00 -0.02 24.12", "Si 1.95 -5.66 24.23", "Si 5.78 -5.67 24.25", "Si 1.95 -3.30 24.60", "Si 5.79 -3.31 24.63", "Si 5.81 10.20 24.73", "Si 1.96 10.20 24.75", "Si 0.03 6.95 25.15", "Si 0.02 -6.63 25.17", "Si 3.89 6.97 25.18", "Si 3.85 -6.63 25.20", "Si 0.03 9.23 25.72", "Si 3.90 9.25 25.74", "Si 1.93 3.59 25.97", "Si 5.79 3.62 26.00", "Si 1.96 5.93 26.02", "Si 5.81 5.97 26.08", "Si 3.86 0.37 26.47", "Si 0.01 0.37 26.48", "Si 1.94 -2.89 26.93", "Si 5.78 -2.89 26.95", "Si 3.86 2.67 26.97", "Si 0.01 2.67 26.98", "Si 0.02 -6.25 27.49", "Si 1.94 -0.55 27.49", "Si 5.78 -0.56 27.50", "Si 3.84 -6.25 27.52", "Si 0.02 -3.89 27.83", "Si 3.86 -3.89 27.85", "Si 0.03 9.56 28.08", "Si 3.92 9.58 28.11", "Si 1.99 6.31 28.27", "Si 5.85 6.35 28.35", "Si 5.79 -7.24 28.41", "Si 1.91 -7.28 28.46", "Si 1.98 8.54 28.95", "Si 5.84 8.58 29.10", "Si 3.91 5.43 29.28", "Si 0.08 5.42 29.30", "Si 3.87 3.10 29.30", "Si 0.02 3.10 29.31", "Si 1.93 -0.06 29.89", "Si 5.77 -0.09 29.90", "Si 0.01 -3.40 30.11", "Si 3.80 -3.43 30.13", "Si 1.95 2.29 30.42", "Si 5.79 2.29 30.43", "Si 5.71 -6.65 30.64", "Si 0.02 -1.12 30.75", "Si 3.83 -1.14 30.75", "Si 1.77 -6.89 30.77", "Si 5.76 -4.37 30.94", "Si 1.88 -4.52 30.94", "Si 2.06 7.90 31.23", "Si 3.93 6.46 31.38", "Si 5.91 7.75 31.38", "Si 0.15 6.45 31.40", "Si 3.81 -7.29 31.84"]}, "notes_on_the_results": {"doubts": ["Few or none of the search's random starts led straight to this form, so a lower one may well exist.", "The grains are distorted even in their middles (an atom's neighbours lie up to 0.21 Å from their places), so the two boundaries interact. ", "Its other forms may differ from it only in their grains' thickness.", "In r²SCAN, HSE06 and PBEsol the cleaved cell is spin-polarised."]}, "run_times": ["search for the boundary's low forms, on Tersoff's potential for silicon (in LAMMPS) and the learned potential PET-MAD, 2 runs: 1,159 to 1,624 s each on 16 vCPUs (AMD EPYC).", "search for the boundary's low forms, on Kumagai's potential for silicon (in LAMMPS) and the learned potential PET-MAD, 2 runs: 1,156 to 1,575 s each on 16 vCPUs (AMD EPYC).", "r²SCAN relaxation of the bulk, in our DFT code (2 atoms): 4 s on 16 vCPUs (AMD EPYC).", "r²SCAN relaxation of one form of the boundary, with single points of it and of the perfect crystal, in our DFT code (232 atoms): 179 s on 32 vCPUs (AMD EPYC 9755).", "r²SCAN relaxation of one form of the boundary, with single points of it and of the perfect crystal, in our DFT code, 3 runs (114 to 116 atoms): 113 to 117 s each on 16 vCPUs (AMD EPYC 9755).", "r²SCAN single points of the bicrystal and the perfect crystal, in our DFT code (232 atoms): 346 s on 32 vCPUs (AMD EPYC 9755).", "search for the weakest cut, on the learned potential PET-MAD (232 atoms): 288 s on 16 vCPUs (AMD EPYC).", "r²SCAN relaxation and single point of the cleaved cell, in our DFT code, 2 runs (232 atoms): 2,601 to 4,341 s each on 32 vCPUs (AMD EPYC 9755).", "HSE06 relaxation of the bulk, in our DFT code (2 atoms): 17 s on 16 vCPUs (AMD EPYC).", "HSE06 single points of the bicrystal and the perfect crystal, in our DFT code (232 atoms): 56 s on one H100.", "HSE06 single point of the cleaved cell, in our DFT code (232 atoms): 42 s on one H100.", "PBEsol relaxation of the bulk, in our DFT code (2 atoms): 4 s on 16 vCPUs (AMD EPYC).", "PBEsol single points of the bicrystal and the perfect crystal, in our DFT code (232 atoms): 91 s on 32 vCPUs (AMD EPYC).", "PBEsol single point of the cleaved cell, in our DFT code (232 atoms): 287 s on 32 vCPUs (Intel Xeon).", "r²SCAN single points of the bicrystal and the perfect crystal, in our DFT code, 2 runs (114 to 116 atoms): 215 to 409 s each on 16 vCPUs (Intel Xeon).", "search for the perfect crystal's weakest flat cut, on the learned potential PET-MAD (52 atoms): 45 s on 8 vCPUs (AMD EPYC).", "r²SCAN relaxation and single point of the cleaved cell, in our DFT code, 2 runs (52 atoms): 378 to 415 s each on 16 vCPUs (Intel Xeon)."]}